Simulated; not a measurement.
{"material": "P6₃mc ZnS(10-10) [4H polytype] on Fm-3m LiF(100)", "family": "junctions of semiconductors and insulators", "design": {"substrate": "LiF", "film": "ZnS P6_3mc", "fit": 1}, "method": "One abrupt interface between two stoichiometric slabs in vacuum, at 0 K, with the film strained to the substrate. Indices are on the axes of each space group's standard setting. Each crystal was relaxed beforehand in r²SCAN+rVV10 in VASP. The learned potential PET-MAD ranked its faces and endings, and with D3 chose the arrangement, and but for magnetic metals and some other magnets set the film's thinning and inner displacements and each slab's far face, which DFT holds as they are. r²SCAN+rVV10 in our DFT code (PAW, 480 eV, dipole correction) relaxed up to 6 Å on each side of the interface, and the same atoms of each slab alone, for up to three pairs of endings. The values are those of the pair with the highest work of separation less the cost of its two cuts, which is the potential's less what the bare slabs gain in DFT. Band edges are those of the unstrained bulk crystals in HSE06, plus any spin–orbit shift from r²SCAN in VASP, lined up by the atoms' potentials in each slab's middle, and followed to the interface along any field there.", "check_against_measurements": {"summary": "The valence offsets were compared with published measurements on 103 pairs, whatever face was measured, and the conduction offsets on 40, many of them derived from measured gaps. They were 0.91 and 0.93 eV off (root mean square). Half of the valence offsets were within 0.38 eV, but 19 missed by over 1 eV, and the worst by 3.9 eV. Sorted afterwards, those with a face that is said to be made neutral by a partly filled plane, or with a warning of a field, did no better than predicting no change, and those with a gap of over 6 eV were about 1.2 eV off. The work and the dipole are unchecked. About a fifth of the library was added after this comparison: most of its magnets, ordered alloys and semimetals, every crystal of over 24 atoms, and those with Pr, Nd or a noble gas.", "properties": {"valence offset": {"bar": "missed, with a mean error in a change of 0.92 eV, against a bar of 0.35 and 1.76 for predicting no change", "least_change_taken_as_resolved": "0.95 eV"}, "conduction offset": {"bar": "missed, with a mean error in a change of 0.70 eV, against a bar of 0.35 and 1.42 for predicting no change", "least_change_taken_as_resolved": "0.95 eV"}}}, "known_limit": "Our DFT code often warns that a k-mesh, which is shifted off Γ, lacks the crystal's symmetry. For 107 bulk crystals with that warning, the HSE06 gaps were within 0.1 eV of VASP's. Its effect on the slabs is untested.", "warnings": ["Nothing tests how far the two crystals would react in time, or whether this interface could be grown. Other faces, endings or oxygen contents can give very different values."], "substrate": {"formula": "LiF", "space_group": "Fm-3m", "lattice_lengths_A": [3.966, 3.966, 3.966], "face": "(100)", "cells_in_the_ending": 1, "outer_planes_before_relaxing": "LiF, LiF at 2.0 Å", "on_the_relaxed_bare_face": "each element's outermost atom lies at a depth of 0.0 Å for F and 0.1 Å for Li", "hse06_gap_eV": 11.85, "r2scan_rvv10_gap_without_spin_orbit_coupling_eV": 10.43, "spin_orbit_coupling_included": false, "bare_ionisation_energy_eV": 9.3, "bare_electron_affinity_eV": -2.55}, "film": {"formula": "ZnS", "space_group": "P6_3mc", "lattice_lengths_A": [3.796, 3.796, 12.425], "face": "(10-10)", "cells_in_the_ending": 1, "outer_planes_before_relaxing": "ZnS, Zn₂S₂ at 1.1 Å, ZnS at 2.2 Å", "on_the_relaxed_bare_face": "each element's outermost atom lies at a depth of 0.0 Å for S and 0.7 Å for Zn", "note": "The lattice lengths are the unstrained crystal's, and the bare levels the strained film's.", "hse06_gap_eV": 3.44, "r2scan_rvv10_gap_without_spin_orbit_coupling_eV": 2.73, "spin_orbit_coupling_included": true, "bare_ionisation_energy_eV": 6.77, "bare_electron_affinity_eV": 3.33}, "fit": "1 cell of ZnS(10-10) on 6 of LiF(100), with [1-210] along [001], in 47.2 Å² and 156 atoms; the film is strained by +4.5% and −4.2% in the plane and −0.4% along its normal", "values": {"valence_offset_eV": 3.79, "conduction_offset_eV": -4.62, "work_of_separation_J_per_m2": 0.33, "shortest_distance_across_A": 2.1, "interface_dipole_eV": 1.26, "alignment": "straddling (type I), with the lower conduction edge in ZnS and the higher valence edge in ZnS"}, "standard_errors": {}, "definitions": {"valence_offset_eV": "The film's valence edge less the substrate's.", "conduction_offset_eV": "The film's conduction edge less the substrate's.", "work_of_separation_J_per_m2": "The energy to part the interface into two relaxed slabs, with the film still strained.", "shortest_distance_across_A": "The shortest distance between an atom of the substrate and one of the film.", "interface_dipole_eV": "How far joining raises the film's levels against the substrate's, from where a common vacuum level puts them."}, "search": ["the learned potential PET-MAD, with D3's dispersion, relaxed 32 placings, and has a work of separation of 0.50 J/m² for this one", "LiF ends, before relaxing and in one cell of its face, in LiF, LiF at 2.0 Å", "ZnS ends, before relaxing and in one cell of its face, in ZnS, Zn₂S₂ at 1.1 Å, ZnS at 2.2 Å", "this ZnS is the 4H polytype, with four planes of anions to a repeat"], "other_endings": [], "bonding": "shortest distance across 2.10 Å (Zn–F, the film's atom first); contacts within 1.17 times their covalent radii and 0.7 Å of both atoms' shortest: S–Li 2.1 per nm² at 2.49 Å", "structure": {"cell_A": [[2.805, 2.805, 0.0], [-8.414, 8.414, 0.0], [0.0, 0.0, 50.4]], "symbols": "Li F Li F Li F Li F Li F Li F Li F Li F Li F Li F Li F Li F Li F Li F Li F Li F Li F Li F Li F Li F Li F Li F Li F Li F Li F Li F Li F Li F Li F Li F Li F Li F Li F Li F Li F Li F Li F Li F Li F Li F Li F Li F Li F Li F Li F Li F Li F Li F Li F Li F Li F Li F Li F Li F Zn S Zn Zn S S Zn S Zn S Zn Zn S S Zn S Zn S Zn Zn S S Zn S Zn S Zn Zn S S Zn S Zn S Zn Zn S S Zn S Zn S Zn Zn S S Zn S", "substrate_atoms": 108, "positions_from_the_learned_potential_A": [[-2.8, 8.41, 6.85], [-4.2, 7.01, 6.76], [-4.2, 7.01, 8.78], [-5.61, 5.61, 8.79], [-5.61, 5.61, 10.78], [-4.21, 7.01, 10.78], [-4.21, 7.01, 12.76], [-5.61, 5.61, 12.76], [-5.61, 5.61, 14.74], [-4.21, 7.01, 14.74], [-4.21, 7.01, 16.73], [-5.61, 5.61, 16.73], [-2.81, 8.41, 18.69], [-4.2, 7.0, 18.72], [-4.21, 7.01, 20.61], [-5.58, 5.59, 20.79], [-5.59, 5.6, 22.69], [-4.11, 6.92, 23.18], [-5.61, 8.41, 6.85], [-7.01, 7.01, 6.76], [-7.01, 7.01, 8.78], [-5.61, 8.41, 8.79], [-5.61, 8.41, 10.78], [-4.21, 9.82, 10.78], [-4.21, 9.82, 12.76], [-5.61, 8.41, 12.76], [-5.61, 8.41, 14.74], [-7.01, 7.01, 14.74], [-4.21, 9.82, 16.73], [-5.61, 8.41, 16.73], [-5.62, 8.42, 18.71], [-6.99, 6.99, 18.74], [-4.21, 9.82, 20.75], [-5.56, 8.37, 20.76], [-5.75, 8.56, 22.74], [-6.98, 6.98, 22.7], [0.0, 5.61, 6.85], [-1.4, 4.21, 6.76], [-1.4, 4.21, 8.78], [-2.8, 2.8, 8.79], [-2.8, 2.8, 10.78], [-1.4, 4.21, 10.78], [-1.4, 4.21, 12.76], [-2.8, 2.8, 12.76], [-2.8, 2.8, 14.74], [-1.4, 4.21, 14.74], [-1.4, 4.21, 16.73], [-2.8, 2.8, 16.73], [-0.0, 5.61, 18.71], [-1.42, 4.23, 18.73], [-1.4, 4.2, 20.7], [-2.83, 2.83, 20.72], [-2.77, 2.77, 22.64], [-1.39, 4.2, 22.77], [-2.8, 5.61, 6.85], [-4.2, 4.21, 6.76], [-4.2, 4.21, 8.78], [-2.8, 5.61, 8.79], [-2.8, 5.61, 10.78], [-4.21, 4.21, 10.78], [-4.21, 4.21, 12.76], [-2.8, 5.61, 12.76], [-2.8, 5.61, 14.74], [-4.21, 4.21, 14.74], [-4.21, 4.21, 16.73], [-2.8, 5.61, 16.73], [-2.8, 5.6, 18.7], [-4.22, 4.22, 18.74], [-1.4, 7.01, 20.74], [-2.83, 5.64, 20.78], [-2.72, 5.53, 22.7], [-4.19, 4.19, 22.79], [-5.61, 11.22, 6.85], [-7.01, 9.82, 6.76], [-7.01, 9.82, 8.78], [-8.41, 8.41, 8.79], [0.0, 0.0, 10.78], [1.4, 1.4, 10.78], [1.4, 1.4, 12.76], [0.0, 0.0, 12.76], [0.0, 0.0, 14.74], [-7.01, 9.82, 14.74], [1.4, 1.4, 16.73], [0.0, 0.0, 16.73], [2.8, 2.8, 18.71], [-7.0, 9.81, 18.72], [1.38, 1.42, 20.68], [-8.41, 8.41, 20.69], [2.75, 2.86, 22.67], [1.34, 1.47, 22.59], [0.0, 2.8, 6.85], [-1.4, 1.4, 6.76], [-1.4, 1.4, 8.78], [0.0, 2.8, 8.79], [0.0, 2.8, 10.78], [1.4, 4.21, 10.78], [1.4, 4.21, 12.76], [0.0, 2.8, 12.76], [0.0, 2.8, 14.74], [-1.4, 1.4, 14.74], [1.4, 4.21, 16.73], [0.0, 2.8, 16.73], [-0.01, 2.81, 18.7], [-1.41, 1.41, 18.71], [-1.4, 1.4, 20.69], [-0.03, 2.83, 20.67], [-0.01, 2.81, 22.66], [-1.42, 1.42, 22.64], [-1.7, 1.71, 43.0], [-3.15, 3.17, 43.64], [-2.27, 5.09, 42.63], [-6.41, 9.23, 41.92], [-3.87, 6.69, 42.53], [0.47, 2.35, 42.5], [-5.49, 5.51, 41.44], [-7.21, 7.22, 41.34], [-0.09, 2.91, 40.19], [-1.7, 4.51, 40.29], [-3.52, 3.54, 39.17], [-7.74, 7.75, 39.12], [-5.15, 5.16, 39.14], [-0.95, 0.96, 39.21], [-4.21, 7.03, 38.12], [-5.84, 8.66, 38.14], [-1.41, 1.43, 36.97], [-3.04, 3.05, 36.94], [-2.11, 4.92, 35.89], [-6.32, 9.13, 35.92], [-3.73, 6.55, 35.9], [0.48, 2.35, 35.91], [-5.61, 5.63, 34.84], [-7.25, 7.25, 34.87], [-0.0, 2.83, 33.69], [-1.64, 4.45, 33.67], [-3.51, 3.52, 32.62], [-7.72, 7.73, 32.64], [-5.13, 5.15, 32.62], [-0.93, 0.95, 32.64], [-4.21, 7.03, 31.57], [-5.84, 8.66, 31.59], [-1.41, 1.43, 30.42], [-3.04, 3.05, 30.39], [-2.13, 4.95, 29.39], [-6.34, 9.16, 29.39], [-3.75, 6.57, 29.32], [0.45, 2.37, 29.39], [-5.68, 5.69, 28.26], [-7.29, 7.3, 28.37], [0.09, 2.73, 27.08], [-1.61, 4.43, 27.17], [-3.61, 3.63, 26.52], [-7.86, 7.86, 26.13], [-5.15, 5.15, 25.99], [-1.05, 1.06, 26.0], [-4.4, 7.21, 25.17], [-5.95, 8.76, 25.22]], "relaxed_positions_A": [[-2.8, 8.41, 6.85], [-4.2, 7.01, 6.76], [-4.2, 7.01, 8.78], [-5.61, 5.61, 8.79], [-5.61, 5.61, 10.78], [-4.21, 7.01, 10.78], [-4.21, 7.01, 12.76], [-5.61, 5.61, 12.76], [-5.61, 5.61, 14.74], [-4.21, 7.01, 14.74], [-4.21, 7.01, 16.73], [-5.61, 5.61, 16.73], [-2.81, 8.41, 18.71], [-4.2, 7.01, 18.72], [-4.21, 7.02, 20.64], [-5.59, 5.59, 20.77], [-5.6, 5.6, 22.71], [-4.12, 6.93, 23.16], [-5.61, 8.41, 6.85], [-7.01, 7.01, 6.76], [-7.01, 7.01, 8.78], [-5.61, 8.41, 8.79], [-5.61, 8.41, 10.78], [-4.21, 9.82, 10.78], [-4.21, 9.82, 12.76], [-5.61, 8.41, 12.76], [-5.61, 8.41, 14.74], [-7.01, 7.01, 14.74], [-4.21, 9.82, 16.73], [-5.61, 8.41, 16.73], [-5.62, 8.42, 18.73], [-7.0, 7.0, 18.72], [-4.22, 9.82, 20.75], [-5.57, 8.38, 20.73], [-5.74, 8.54, 22.77], [-6.98, 6.99, 22.67], [0.0, 5.61, 6.85], [-1.4, 4.21, 6.76], [-1.4, 4.21, 8.78], [-2.8, 2.8, 8.79], [-2.8, 2.8, 10.78], [-1.4, 4.21, 10.78], [-1.4, 4.21, 12.76], [-2.8, 2.8, 12.76], [-2.8, 2.8, 14.74], [-1.4, 4.21, 14.74], [-1.4, 4.21, 16.73], [-2.8, 2.8, 16.73], [-0.0, 5.61, 18.72], [-1.42, 4.22, 18.72], [-1.4, 4.2, 20.72], [-2.82, 2.82, 20.7], [-2.77, 2.77, 22.66], [-1.4, 4.2, 22.74], [-2.8, 5.61, 6.85], [-4.2, 4.21, 6.76], [-4.2, 4.21, 8.78], [-2.8, 5.61, 8.79], [-2.8, 5.61, 10.78], [-4.21, 4.21, 10.78], [-4.21, 4.21, 12.76], [-2.8, 5.61, 12.76], [-2.8, 5.61, 14.74], [-4.21, 4.21, 14.74], [-4.21, 4.21, 16.73], [-2.8, 5.61, 16.73], [-2.8, 5.6, 18.72], [-4.22, 4.22, 18.73], [-1.4, 7.01, 20.75], [-2.83, 5.63, 20.75], [-2.74, 5.55, 22.71], [-4.19, 4.19, 22.75], [-5.61, 11.22, 6.85], [-7.01, 9.82, 6.76], [-7.01, 9.82, 8.78], [-8.41, 8.41, 8.79], [0.0, 0.0, 10.78], [1.4, 1.4, 10.78], [1.4, 1.4, 12.76], [0.0, 0.0, 12.76], [0.0, 0.0, 14.74], [-7.01, 9.82, 14.74], [1.4, 1.4, 16.73], [0.0, 0.0, 16.73], [2.8, 2.8, 18.72], [-7.0, 9.81, 18.71], [1.38, 1.42, 20.69], [-8.41, 8.41, 20.67], [2.76, 2.85, 22.7], [1.35, 1.46, 22.59], [0.0, 2.8, 6.85], [-1.4, 1.4, 6.76], [-1.4, 1.4, 8.78], [0.0, 2.8, 8.79], [0.0, 2.8, 10.78], [1.4, 4.21, 10.78], [1.4, 4.21, 12.76], [0.0, 2.8, 12.76], [0.0, 2.8, 14.74], [-1.4, 1.4, 14.74], [1.4, 4.21, 16.73], [0.0, 2.8, 16.73], [-0.01, 2.81, 18.71], [-1.41, 1.41, 18.7], [-1.4, 1.4, 20.7], [-0.02, 2.83, 20.66], [-0.0, 2.81, 22.69], [-1.42, 1.42, 22.63], [-1.7, 1.7, 43.03], [-3.15, 3.16, 43.67], [-2.26, 5.08, 42.66], [-6.41, 9.22, 41.95], [-3.87, 6.68, 42.56], [0.47, 2.34, 42.53], [-5.49, 5.5, 41.47], [-7.2, 7.21, 41.37], [-0.09, 2.9, 40.23], [-1.69, 4.51, 40.32], [-3.52, 3.53, 39.21], [-7.73, 7.74, 39.15], [-5.14, 5.16, 39.18], [-0.94, 0.95, 39.24], [-4.21, 7.03, 38.15], [-5.84, 8.65, 38.17], [-1.4, 1.42, 37.0], [-3.04, 3.04, 36.97], [-2.11, 4.91, 35.92], [-6.31, 9.12, 35.95], [-3.73, 6.55, 35.93], [0.48, 2.34, 35.95], [-5.61, 5.62, 34.88], [-7.24, 7.25, 34.9], [0.0, 2.82, 33.73], [-1.63, 4.44, 33.7], [-3.51, 3.51, 32.65], [-7.72, 7.72, 32.68], [-5.13, 5.14, 32.66], [-0.92, 0.94, 32.67], [-4.21, 7.03, 31.6], [-5.84, 8.65, 31.63], [-1.4, 1.42, 30.45], [-3.04, 3.04, 30.43], [-2.12, 4.93, 29.43], [-6.33, 9.15, 29.42], [-3.74, 6.56, 29.34], [0.46, 2.36, 29.41], [-5.67, 5.68, 28.3], [-7.28, 7.29, 28.4], [0.1, 2.71, 27.11], [-1.6, 4.41, 27.2], [-3.6, 3.61, 26.57], [-7.85, 7.86, 26.17], [-5.13, 5.14, 26.01], [-1.05, 1.06, 26.01], [-4.38, 7.19, 25.22], [-5.94, 8.75, 25.24]], "largest_force_eV_per_A": 0.022}, "run_times": ["structure search with the learned potential PET-MAD and D3 (156 atoms): 251 s on 16 vCPUs (AMD EPYC).", "r²SCAN+rVV10 potentials and edges of a bulk crystal in our DFT code, 2 runs (2 to 8 atoms): 4 to 7 s each on 16 vCPUs (AMD EPYC).", "HSE06 band edges of a bulk crystal in our DFT code, 2 runs (2 to 8 atoms): 4 to 20 s each on 16 vCPUs (AMD EPYC, Intel Xeon).", "r²SCAN+rVV10 relaxation of a slab in our DFT code, 3 runs (48 to 156 atoms): 60 to 314 s each on 16 vCPUs (AMD EPYC, Intel Xeon).", "r²SCAN+rVV10 single point of a slab in our DFT code, 3 runs (48 to 156 atoms): 19 to 103 s each on 16 vCPUs (AMD EPYC)."]}